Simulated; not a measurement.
{"formula": "Bi2GeS4", "space_group": "Pnma", "property": "band gap", "method": {"name": "HSE06, without phonons or spin–orbit coupling, but for the values that name the coupling", "program": "dft", "known_error": "In our tests on 56 compounds of Tl, Pb or Bi, HSE06 without spin–orbit coupling missed the measured gap by 0.5 eV on average, and was usually too wide."}, "notes": ["HSE06's band edges were sought on its k-mesh, at points where the ground state's bands lie at or near their edges, and where its own levels pointed to a narrower gap. So a place that symmetry doesn't fix is usually taken from those bands, and is only rough.", "The change that spin–orbit coupling makes to the gap is from HSE06 made self-consistent with it.", "HSE06's band edges weren't searched for again with the coupling, so its gap with that may really be narrower.", "In our tests on 16 gaps under 4 eV, HSE06 with the coupling was 0.2 eV narrower than measured on average, and it can be 1 eV narrower in an ionic crystal.", "Coordinates of k are in the reciprocal axes of the conventional cell."], "caution": "The crystal's structure or ground state is in some doubt; see the notes after the results.", "values": {"band_gap_eV": 1.37, "gap_type": "indirect", "valence_top_at": "zone-boundary point k = (0, 0, 0.5)", "conduction_bottom_at": "near k = (0.4, 0, 0)", "least_direct_gap_eV": 1.45, "least_direct_gap_at": "near k = (0.33, 0, 0)", "band_gap_with_spin_orbit_eV": 0.97, "least_direct_gap_with_spin_orbit_eV": 1.06}, "structure": {"cell": {"a": 11.921, "b": 3.934, "c": 14.656}, "sites": [["Bi", "4c", 0.0642, 0.25, 0.1026], ["Bi", "4c", 0.0893, 0.25, 0.5978], ["Ge", "4c", 0.2247, 0.25, 0.8226], ["S", "4c", 0.0309, 0.25, 0.7844], ["S", "4c", 0.0602, 0.25, 0.408], ["S", "4c", 0.2569, 0.25, 0.2104], ["S", "4c", 0.3509, 0.25, 0.4867]], "relaxed_in": "r²SCAN+rVV10", "starting_structure": "a guess, made by putting other elements into another crystal's structure, and relaxing or resizing it with learned potentials"}, "ground_state": {"method": "r²SCAN+rVV10", "program": "dft", "energy_above_hull_meV_per_atom": 60, "band_gap_eV": 1.07, "band_gap_with_spin_orbit_eV": 0.71, "magnetic_order": "none"}, "notes_on_the_results": {"notes": ["The remaining notes are on the crystal's structure and ground state.", "The ground state's band edges weren't searched for again with spin–orbit coupling, so its gap with that may be too wide."]}, "run_times": {"this_property": ["HSE06 single point with band energies (28 atoms, 12 k-points, bands at 9 k-points): 45 s on 32 vCPUs (AMD EPYC).", "HSE06 single point with band energies (28 atoms, 6 k-points, bands at 3 k-points): 37 s on 16 vCPUs (AMD EPYC).", "HSE06+SOC single point with band energies (28 atoms, 6 k-points, bands at 3 k-points): 2.1 min on 32 vCPUs (AMD EPYC).", "Together these used 1.7 vCPU-hours."]}}